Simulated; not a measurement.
{"material": "R-3m YOF(0001) on Fm-3m BaS(100)", "family": "junctions of semiconductors and insulators", "design": {"substrate": "BaS", "film": "YOF", "fit": 1}, "method": "One abrupt interface between two stoichiometric slabs in vacuum, at 0 K, with the film strained to the substrate. Indices are on the axes of each space group's standard setting. Each crystal was relaxed beforehand in r²SCAN+rVV10 in VASP. The learned potential PET-MAD ranked its faces and endings, and with D3 chose the arrangement, and but for magnetic metals and some other magnets set the film's thinning and inner displacements and each slab's far face, which DFT holds as they are. r²SCAN+rVV10 in our DFT code (PAW, 480 eV, dipole correction) relaxed up to 6 Å on each side of the interface, and the same atoms of each slab alone, for up to three pairs of endings. The values are those of the pair with the highest work of separation less the cost of its two cuts, which is the potential's less what the bare slabs gain in DFT. Band edges are those of the unstrained bulk crystals in HSE06, plus any spin–orbit shift from r²SCAN in VASP, lined up by the atoms' potentials in each slab's middle, and followed to the interface along any field there.", "check_against_measurements": {"summary": "The valence offsets were compared with published measurements on 103 pairs, whatever face was measured, and the conduction offsets on 40, many of them derived from measured gaps. They were 0.91 and 0.93 eV off (root mean square). Half of the valence offsets were within 0.38 eV, but 19 missed by over 1 eV, and the worst by 3.9 eV. Sorted afterwards, those with a face that is said to be made neutral by a partly filled plane, or with a warning of a field, did no better than predicting no change, and those with a gap of over 6 eV were about 1.2 eV off. The work and the dipole are unchecked. About a fifth of the library was added after this comparison: most of its magnets, ordered alloys and semimetals, every crystal of over 24 atoms, and those with Pr, Nd or a noble gas.", "properties": {"valence offset": {"bar": "missed, with a mean error in a change of 0.92 eV, against a bar of 0.35 and 1.76 for predicting no change", "least_change_taken_as_resolved": "0.95 eV"}, "conduction offset": {"bar": "missed, with a mean error in a change of 0.70 eV, against a bar of 0.35 and 1.42 for predicting no change", "least_change_taken_as_resolved": "0.95 eV"}}}, "known_limit": "Our DFT code often warns that a k-mesh, which is shifted off Γ, lacks the crystal's symmetry. For 107 bulk crystals with that warning, the HSE06 gaps were within 0.1 eV of VASP's. Its effect on the slabs is untested.", "warnings": ["Nothing tests how far the two crystals would react in time, or whether this interface could be grown. Other faces, endings or oxygen contents can give very different values."], "substrate": {"formula": "BaS", "space_group": "Fm-3m", "lattice_lengths_A": [6.388, 6.388, 6.388], "face": "(100)", "cells_in_the_ending": 1, "outer_planes_before_relaxing": "BaS, BaS at 3.2 Å", "on_the_relaxed_bare_face": "each element's outermost atom lies at a depth of 0.0 Å for Ba and 0.0 Å for S", "hse06_gap_eV": 3.07, "r2scan_rvv10_gap_without_spin_orbit_coupling_eV": 2.5, "spin_orbit_coupling_included": true, "bare_ionisation_energy_eV": 4.93, "bare_electron_affinity_eV": 1.87}, "film": {"formula": "YOF", "space_group": "R-3m", "lattice_lengths_A": [3.786, 3.786, 18.832], "face": "(0001)", "cells_in_the_ending": 1, "outer_planes_before_relaxing": "F, Y at 1.0 Å, O at 1.6 Å", "on_the_relaxed_bare_face": "each element's outermost atom lies at a depth of 0.0 Å for F, 1.1 Å for Y and 1.7 Å for O", "note": "The lattice lengths are the unstrained crystal's, and the bare levels the strained film's.", "hse06_gap_eV": 6.66, "r2scan_rvv10_gap_without_spin_orbit_coupling_eV": 5.47, "spin_orbit_coupling_included": true, "bare_ionisation_energy_eV": 7.58, "bare_electron_affinity_eV": 0.92}, "fit": "5 cells of YOF(0001) on 3 of BaS(100), with [10-10] along [001], in 61.2 Å² and 126 atoms; the film is strained by +1.2% and −2.6% in the plane and +0.8% along its normal", "values": {"valence_offset_eV": -2.35, "conduction_offset_eV": 1.25, "work_of_separation_J_per_m2": 0.37, "shortest_distance_across_A": 2.77, "interface_dipole_eV": 0.3, "alignment": "straddling (type I), with the lower conduction edge in BaS and the higher valence edge in BaS"}, "standard_errors": {}, "definitions": {"valence_offset_eV": "The film's valence edge less the substrate's.", "conduction_offset_eV": "The film's conduction edge less the substrate's.", "work_of_separation_J_per_m2": "The energy to part the interface into two relaxed slabs, with the film still strained.", "shortest_distance_across_A": "The shortest distance between an atom of the substrate and one of the film.", "interface_dipole_eV": "How far joining raises the film's levels against the substrate's, from where a common vacuum level puts them."}, "search": ["the learned potential PET-MAD, with D3's dispersion, relaxed 32 placings, and has a work of separation of 0.53 J/m² for this one", "BaS ends, before relaxing and in one cell of its face, in BaS, BaS at 3.2 Å", "YOF ends, before relaxing and in one cell of its face, in F, Y at 1.0 Å, O at 1.6 Å"], "other_endings": [], "bonding": "shortest distance across 2.77 Å (F–Ba, the film's atom first); contacts within 1.17 times their covalent radii and 0.7 Å of both atoms' shortest: F–Ba 4.9 per nm² at 2.77–2.98 Å, Y–S 1.6 per nm² at 3.38 Å", "structure": {"cell_A": [[4.517, 4.517, 0.0], [-9.034, 4.517, 0.0], [0.0, 0.0, 50.4]], "symbols": "Ba S Ba S Ba S Ba S Ba S Ba S Ba S Ba S Ba S Ba S Ba S Ba S Ba S Ba S Ba S Ba S Ba S Ba S F Y O O Y F F Y O O Y F F Y O O Y F F Y O O Y F F Y O O Y F F Y O O Y F F Y O O Y F F Y O O Y F F Y O O Y F F Y O O Y F F Y O O Y F F Y O O Y F F Y O O Y F F Y O O Y F F Y O O Y F", "substrate_atoms": 36, "positions_from_the_learned_potential_A": [[-2.26, 6.78, 7.08], [-4.51, 4.52, 7.08], [-4.51, 4.52, 10.22], [-2.26, 6.78, 10.21], [-2.26, 6.78, 13.42], [-4.52, 4.52, 13.42], [-4.52, 4.52, 16.62], [-2.26, 6.78, 16.62], [-2.25, 6.77, 19.84], [-4.53, 4.53, 19.81], [-4.53, 4.54, 23.06], [-2.3, 6.79, 22.9], [-6.77, 6.78, 7.08], [-9.03, 4.52, 7.08], [0.0, 0.0, 10.22], [2.26, 2.26, 10.21], [2.26, 2.26, 13.42], [0.0, 0.0, 13.42], [0.0, 0.0, 16.62], [2.26, 2.26, 16.62], [-6.77, 6.78, 19.86], [0.01, 0.01, 19.77], [0.01, 0.01, 22.96], [2.27, 2.27, 23.02], [-2.26, 2.26, 7.08], [0.0, 4.52, 7.08], [0.0, 4.52, 10.22], [-2.26, 2.26, 10.21], [-2.26, 2.26, 13.42], [-0.0, 4.52, 13.42], [-0.0, 4.52, 16.62], [-2.26, 2.26, 16.62], [-2.27, 2.26, 19.84], [0.01, 4.51, 19.81], [0.02, 4.51, 23.06], [-2.25, 2.22, 22.91], [-1.4, 1.31, 43.32], [0.72, 0.73, 42.24], [3.72, 3.72, 41.66], [0.74, 0.74, 39.98], [-6.21, 4.64, 39.4], [-1.38, 1.34, 38.33], [0.14, 2.86, 36.98], [-1.37, 1.35, 35.92], [0.73, 0.73, 35.35], [-1.36, 1.35, 33.63], [0.73, 0.74, 33.06], [3.74, 3.75, 32.0], [0.76, 0.77, 30.61], [-6.19, 4.71, 29.57], [-1.33, 1.33, 28.97], [0.19, 2.87, 27.24], [-1.38, 1.38, 26.71], [0.69, 0.69, 25.51], [-4.11, 4.02, 43.32], [-1.99, 3.44, 42.24], [-3.51, 1.91, 41.66], [-1.97, 3.45, 39.98], [0.12, 2.84, 39.4], [-4.09, 4.05, 38.33], [-2.57, 5.57, 36.98], [-4.08, 4.06, 35.92], [-1.98, 3.44, 35.35], [-4.07, 4.06, 33.63], [-1.98, 3.45, 33.06], [-3.49, 1.94, 32.0], [-1.94, 3.47, 30.61], [0.18, 2.85, 29.57], [-4.08, 4.08, 29.03], [-2.51, 5.64, 27.36], [-4.02, 4.08, 26.84], [-1.92, 3.65, 25.68], [-0.5, 4.93, 43.32], [1.63, 4.34, 42.24], [0.1, 2.82, 41.66], [1.64, 4.36, 39.98], [3.73, 3.74, 39.4], [-0.48, 4.95, 38.33], [-3.47, 1.96, 36.98], [-0.46, 4.96, 35.92], [1.63, 4.35, 35.35], [-0.46, 4.97, 33.63], [1.63, 4.35, 33.06], [0.12, 2.84, 32.0], [1.68, 4.37, 30.61], [3.76, 3.76, 29.54], [-0.44, 4.96, 29.03], [-3.39, 2.0, 27.36], [-0.44, 5.02, 26.84], [1.51, 4.5, 25.54], [2.21, 2.22, 43.32], [-4.7, 6.15, 42.24], [-6.22, 4.62, 41.66], [-4.68, 6.16, 39.98], [-2.59, 5.55, 39.4], [2.23, 2.24, 38.33], [3.76, 3.76, 36.98], [2.25, 2.25, 35.92], [-4.69, 6.15, 35.35], [2.25, 2.26, 33.63], [-4.69, 6.16, 33.06], [-6.2, 4.65, 32.0], [-4.67, 6.2, 30.61], [-2.55, 5.61, 29.62], [2.25, 2.26, 28.94], [-5.28, 8.27, 27.18], [2.24, 2.25, 26.6], [-4.52, 6.02, 25.54], [-3.21, 7.64, 43.32], [-1.08, 7.05, 42.24], [-2.61, 5.53, 41.66], [-1.07, 7.07, 39.98], [-3.5, 1.93, 39.4], [-3.19, 7.66, 38.33], [-6.18, 4.67, 36.98], [-3.17, 7.67, 35.92], [-1.08, 7.06, 35.35], [-3.17, 7.68, 33.63], [-1.08, 7.06, 33.06], [-2.59, 5.55, 32.0], [-1.05, 7.1, 30.61], [-3.43, 1.97, 29.62], [-3.19, 7.7, 28.97], [-6.17, 4.71, 27.24], [-3.13, 7.66, 26.71], [-0.87, 7.12, 25.68]], "relaxed_positions_A": [[-2.26, 6.78, 7.08], [-4.51, 4.52, 7.08], [-4.51, 4.52, 10.22], [-2.26, 6.78, 10.21], [-2.26, 6.78, 13.42], [-4.52, 4.52, 13.42], [-4.52, 4.52, 16.62], [-2.26, 6.78, 16.62], [-2.25, 6.77, 19.82], [-4.53, 4.53, 19.85], [-4.52, 4.53, 23.01], [-2.31, 6.8, 22.93], [-6.77, 6.78, 7.08], [-9.03, 4.52, 7.08], [0.0, 0.0, 10.22], [2.26, 2.26, 10.21], [2.26, 2.26, 13.42], [0.0, 0.0, 13.42], [0.0, 0.0, 16.62], [2.26, 2.26, 16.62], [-6.77, 6.78, 19.84], [0.01, 0.01, 19.8], [0.01, 0.01, 22.93], [2.27, 2.28, 23.13], [-2.26, 2.26, 7.08], [0.0, 4.52, 7.08], [0.0, 4.52, 10.22], [-2.26, 2.26, 10.21], [-2.26, 2.26, 13.42], [0.0, 4.52, 13.42], [0.0, 4.52, 16.62], [-2.26, 2.26, 16.62], [-2.26, 2.26, 19.82], [0.01, 4.51, 19.85], [0.01, 4.52, 23.01], [-2.24, 2.21, 22.93], [-1.41, 1.31, 43.28], [0.72, 0.72, 42.2], [3.71, 3.71, 41.62], [0.73, 0.74, 39.93], [-6.21, 4.64, 39.36], [-1.39, 1.33, 38.29], [0.14, 2.85, 36.93], [-1.37, 1.34, 35.87], [0.72, 0.73, 35.3], [-1.37, 1.35, 33.59], [0.73, 0.73, 33.02], [3.73, 3.74, 31.96], [0.75, 0.76, 30.59], [-6.2, 4.71, 29.51], [-1.34, 1.33, 28.94], [0.19, 2.86, 27.22], [-1.38, 1.39, 26.66], [0.68, 0.68, 25.53], [-4.12, 4.02, 43.28], [-1.99, 3.43, 42.2], [-3.52, 1.91, 41.62], [-1.98, 3.45, 39.93], [0.11, 2.83, 39.36], [-4.1, 4.04, 38.29], [-2.57, 5.56, 36.93], [-4.08, 4.05, 35.87], [-1.99, 3.44, 35.3], [-4.08, 4.06, 33.59], [-1.98, 3.44, 33.02], [-3.49, 1.93, 31.96], [-1.95, 3.46, 30.6], [0.19, 2.84, 29.51], [-4.08, 4.08, 29.01], [-2.51, 5.64, 27.35], [-4.02, 4.09, 26.8], [-1.93, 3.64, 25.71], [-0.51, 4.92, 43.28], [1.62, 4.33, 42.2], [0.1, 2.81, 41.62], [1.63, 4.35, 39.93], [3.72, 3.73, 39.36], [-0.48, 4.94, 38.29], [-3.48, 1.95, 36.93], [-0.47, 4.96, 35.87], [1.62, 4.34, 35.3], [-0.46, 4.96, 33.59], [1.63, 4.34, 33.02], [0.12, 2.83, 31.96], [1.68, 4.37, 30.59], [3.76, 3.76, 29.48], [-0.44, 4.95, 29.01], [-3.4, 2.01, 27.35], [-0.44, 5.02, 26.8], [1.52, 4.5, 25.57], [2.2, 2.21, 43.28], [-4.7, 6.14, 42.2], [-6.23, 4.62, 41.62], [-4.69, 6.16, 39.93], [-2.6, 5.54, 39.36], [2.23, 2.23, 38.29], [3.75, 3.75, 36.93], [2.24, 2.25, 35.87], [-4.7, 6.15, 35.3], [2.25, 2.25, 33.59], [-4.7, 6.15, 33.02], [-6.2, 4.64, 31.96], [-4.67, 6.2, 30.59], [-2.56, 5.61, 29.58], [2.25, 2.25, 28.92], [-5.29, 8.27, 27.16], [2.24, 2.25, 26.51], [-4.53, 6.04, 25.57], [-3.22, 7.63, 43.28], [-1.09, 7.04, 42.2], [-2.61, 5.52, 41.62], [-1.08, 7.06, 39.93], [-3.5, 1.93, 39.36], [-3.19, 7.65, 38.29], [-6.19, 4.66, 36.93], [-3.18, 7.67, 35.87], [-1.09, 7.05, 35.3], [-3.17, 7.67, 33.59], [-1.08, 7.05, 33.02], [-2.59, 5.54, 31.96], [-1.06, 7.09, 30.6], [-3.43, 1.97, 29.58], [-3.19, 7.7, 28.94], [-6.18, 4.71, 27.22], [-3.13, 7.66, 26.66], [-0.88, 7.11, 25.7]], "largest_force_eV_per_A": 0.027}, "run_times": ["structure search with the learned potential PET-MAD and D3 (126 atoms): 140 s on 16 vCPUs (Intel Xeon).", "r²SCAN+rVV10 potentials and edges of a bulk crystal in our DFT code, 2 runs (2 to 6 atoms): 5 to 11 s each on 16 vCPUs (AMD EPYC).", "HSE06 band edges of a bulk crystal in our DFT code, 2 runs (2 to 6 atoms): 8 to 9 s each on 16 vCPUs (AMD EPYC).", "r²SCAN+rVV10 relaxation of a slab in our DFT code, 3 runs (36 to 126 atoms): 37 to 605 s each on 16 vCPUs (AMD EPYC, Intel Xeon).", "r²SCAN+rVV10 single point of a slab in our DFT code, 3 runs (36 to 126 atoms): 21 to 104 s each on 16 vCPUs (AMD EPYC)."]}